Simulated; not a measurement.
{"material": "I4/mmm Ba₄As₂O(110) on P6₃/m Sr₃GaN₃(10-11)", "family": "junctions of semiconductors and insulators", "design": {"substrate": "Sr3GaN3", "film": "Ba4As2O", "fit": 1}, "method": "One abrupt interface between two stoichiometric slabs in vacuum, at 0 K, with the film strained to the substrate. Indices are on the axes of each space group's standard setting. Each crystal was relaxed beforehand in r²SCAN+rVV10 in VASP. The learned potential PET-MAD ranked its faces and endings, and with D3 chose the arrangement, and but for magnetic metals and some other magnets set the film's thinning and inner displacements and each slab's far face, which DFT holds as they are. r²SCAN+rVV10 in our DFT code (PAW, 480 eV, dipole correction) relaxed up to 6 Å on each side of the interface, and the same atoms of each slab alone, for up to three pairs of endings. The values are those of the pair with the highest work of separation less the cost of its two cuts, which is the potential's less what the bare slabs gain in DFT. Band edges are those of the unstrained bulk crystals in HSE06, plus any spin–orbit shift from r²SCAN in VASP, lined up by the atoms' potentials in each slab's middle, and followed to the interface along any field there.", "check_against_measurements": {"summary": "The valence offsets were compared with published measurements on 103 pairs, whatever face was measured, and the conduction offsets on 40, many of them derived from measured gaps. They were 0.91 and 0.93 eV off (root mean square). Half of the valence offsets were within 0.38 eV, but 19 missed by over 1 eV, and the worst by 3.9 eV. Sorted afterwards, those with a face that is said to be made neutral by a partly filled plane, or with a warning of a field, did no better than predicting no change, and those with a gap of over 6 eV were about 1.2 eV off. The work and the dipole are unchecked. About a fifth of the library was added after this comparison: most of its magnets, ordered alloys and semimetals, every crystal of over 24 atoms, and those with Pr, Nd or a noble gas.", "properties": {"valence offset": {"bar": "missed, with a mean error in a change of 0.92 eV, against a bar of 0.35 and 1.76 for predicting no change", "least_change_taken_as_resolved": "0.95 eV"}, "conduction offset": {"bar": "missed, with a mean error in a change of 0.70 eV, against a bar of 0.35 and 1.42 for predicting no change", "least_change_taken_as_resolved": "0.95 eV"}}}, "known_limit": "Our DFT code often warns that a k-mesh, which is shifted off Γ, lacks the crystal's symmetry. For 107 bulk crystals with that warning, the HSE06 gaps were within 0.1 eV of VASP's. Its effect on the slabs is untested.", "warnings": ["Nothing tests how far the two crystals would react in time, or whether this interface could be grown. Other faces, endings or oxygen contents can give very different values."], "caution": "Some of these results are doubtful; see the notes after them.", "substrate": {"formula": "Sr3GaN3", "space_group": "P6_3/m", "lattice_lengths_A": [7.549, 7.549, 5.401], "face": "(10-11)", "cells_in_the_ending": 1, "outer_planes_before_relaxing": "Sr, SrN at 0.5 Å, SrN at 1.4 Å, GaN at 1.6 Å (the cut goes through a plane of Sr₂, and leaves it partly filled, with Sr)", "on_the_relaxed_bare_face": "each element's outermost atom lies at a depth of 0.0 Å for Sr, 0.5 Å for N and 1.5 Å for Ga", "hse06_gap_eV": 1.42, "r2scan_rvv10_gap_without_spin_orbit_coupling_eV": 0.83, "spin_orbit_coupling_included": true, "bare_ionisation_energy_eV": 2.91, "bare_electron_affinity_eV": 1.49}, "film": {"formula": "Ba4As2O", "space_group": "I4/mmm", "lattice_lengths_A": [5.136, 5.136, 17.242], "face": "(110)", "cells_in_the_ending": 1, "outer_planes_before_relaxing": "Ba, Ba₂As₂O at 1.8 Å (the cut goes through a plane of Ba₂, and leaves it partly filled, with Ba)", "on_the_relaxed_bare_face": "each element's outermost atom lies at a depth of 0.0 Å for Ba, 1.4 Å for O and 1.8 Å for As", "note": "The lattice lengths are the unstrained crystal's, and the bare levels the strained film's.", "hse06_gap_eV": 1.13, "r2scan_rvv10_gap_without_spin_orbit_coupling_eV": 0.94, "spin_orbit_coupling_included": true, "bare_ionisation_energy_eV": 2.31, "bare_electron_affinity_eV": 1.18}, "fit": "1 cell of Ba₄As₂O(110) on 1 of Sr₃GaN₃(10-11), with [1-10] along [1-210], in 64.0 Å² and 133 atoms; the film is strained by +3.9% and −1.6% in the plane and −0.9% along its normal", "values": {"valence_offset_eV": 0.89, "conduction_offset_eV": 0.61, "work_of_separation_J_per_m2": 1.28, "shortest_distance_across_A": 2.58, "interface_dipole_eV": 0.29, "alignment": "staggered (type II), with the lower conduction edge in Sr₃GaN₃ and the higher valence edge in Ba₄As₂O"}, "standard_errors": {}, "definitions": {"valence_offset_eV": "The film's valence edge less the substrate's.", "conduction_offset_eV": "The film's conduction edge less the substrate's.", "work_of_separation_J_per_m2": "The energy to part the interface into two relaxed slabs, with the film still strained.", "shortest_distance_across_A": "The shortest distance between an atom of the substrate and one of the film.", "interface_dipole_eV": "How far joining raises the film's levels against the substrate's, from where a common vacuum level puts them."}, "search": ["the learned potential PET-MAD, with D3's dispersion, relaxed 32 placings, and has a work of separation of 1.33 J/m² for this one", "Sr₃GaN₃ ends, before relaxing and in one cell of its face, in Sr, SrN at 0.5 Å, SrN at 1.4 Å, GaN at 1.6 Å (the cut goes through a plane of Sr₂, and leaves it partly filled, with Sr)", "Ba₄As₂O ends, before relaxing and in one cell of its face, in Ba, Ba₂As₂O at 1.8 Å (the cut goes through a plane of Ba₂, and leaves it partly filled, with Ba)"], "other_endings": [], "bonding": "shortest distance across 2.58 Å (Ba–N, the film's atom first); contacts within 1.17 times their covalent radii and 0.7 Å of both atoms' shortest: Ba–N 6.2 per nm² at 2.58–3.20 Å, O–Sr 1.6 per nm² at 2.65 Å, As–Sr 4.7 per nm² at 3.19–3.41 Å, Ba–Sr 1.6 per nm² at 3.84 Å", "structure": {"cell_A": [[7.549, 0.0, 0.0], [3.774, 8.48, 0.0], [0.0, 0.0, 64.0]], "symbols": "Sr N Sr N Sr Ga N N Ga Sr N Sr N Sr Sr N Sr N Sr Ga N N Ga Sr N Sr N Sr Sr N Sr N Sr Ga N N Ga Sr N Sr N Sr Sr N Sr N Sr Ga N N Ga Sr N Sr N Sr Sr N Sr N Sr Ga N N Ga Sr N Sr N Sr Sr N Sr N Sr Ga N N Ga Sr N Sr N Sr Ba Ba Ba As As O Ba Ba Ba Ba As As O Ba Ba Ba Ba As As O Ba Ba Ba Ba As As O Ba Ba Ba Ba As As O Ba Ba Ba Ba As As O Ba Ba Ba Ba As As O Ba", "substrate_atoms": 84, "positions_from_the_learned_potential_A": [[6.05, 6.06, 7.35], [8.33, 6.59, 7.87], [4.75, 2.35, 7.9], [2.8, 3.25, 8.78], [10.52, 7.62, 8.72], [7.53, 7.95, 8.84], [5.62, 7.91, 8.93], [5.73, 4.35, 9.2], [3.85, 4.56, 9.54], [8.41, 4.58, 9.44], [4.91, 0.68, 9.76], [2.27, 1.47, 10.42], [3.06, 5.91, 10.61], [5.48, 6.46, 11.1], [5.91, 2.54, 11.32], [8.33, 3.13, 11.83], [8.92, 7.5, 11.92], [6.45, 8.34, 12.62], [2.98, 4.34, 12.82], [7.55, 4.46, 12.92], [5.65, 4.59, 13.03], [5.68, 0.93, 13.5], [3.77, 1.06, 13.61], [0.8, 1.18, 13.72], [8.65, 5.66, 13.92], [6.2, 6.51, 14.61], [2.97, 2.4, 14.72], [5.4, 2.99, 15.21], [9.7, 7.57, 15.49], [4.58, 8.16, 15.98], [8.9, 4.05, 16.08], [6.45, 4.9, 16.78], [2.98, 0.9, 16.98], [7.55, 1.02, 17.08], [5.65, 1.15, 17.19], [9.45, 5.97, 17.67], [7.55, 6.1, 17.78], [4.57, 6.22, 17.88], [1.1, 2.22, 18.08], [6.2, 3.07, 18.78], [6.74, 7.44, 18.88], [9.18, 8.03, 19.37], [2.15, 4.13, 19.66], [4.58, 4.72, 20.14], [1.35, 0.61, 20.25], [6.45, 1.46, 20.95], [6.75, 5.94, 21.15], [3.77, 6.06, 21.25], [9.42, 6.19, 21.36], [1.9, 2.53, 21.83], [7.55, 2.66, 21.94], [4.57, 2.78, 22.04], [4.87, 7.26, 22.24], [9.97, 8.11, 22.94], [6.74, 4.0, 23.05], [9.18, 4.59, 23.53], [2.15, 0.69, 23.82], [4.58, 1.28, 24.31], [5.12, 5.65, 24.41], [10.22, 6.5, 25.11], [6.75, 2.5, 25.31], [3.77, 2.62, 25.41], [1.87, 2.75, 25.52], [5.68, 7.57, 26.0], [3.77, 7.7, 26.11], [8.35, 7.82, 26.21], [4.87, 3.81, 26.42], [2.42, 4.68, 27.09], [6.74, 0.54, 27.22], [1.6, 1.15, 27.72], [5.95, 5.72, 27.91], [8.36, 6.34, 28.51], [5.16, 2.15, 28.45], [2.65, 2.99, 29.31], [10.54, 7.55, 29.65], [7.54, 7.67, 29.57], [5.66, 7.83, 29.7], [5.78, 4.06, 30.02], [3.88, 4.16, 30.15], [8.45, 4.59, 30.36], [4.79, 0.33, 30.66], [2.58, 1.38, 31.32], [3.18, 5.5, 31.22], [5.51, 6.23, 31.62], [6.31, 2.16, 56.65], [4.04, 5.05, 54.86], [7.82, 7.71, 54.86], [3.76, 8.26, 54.85], [7.54, 4.52, 54.85], [4.34, 2.19, 55.24], [1.93, 2.15, 53.68], [5.72, 2.14, 53.09], [7.95, 5.07, 51.47], [4.17, 7.69, 51.48], [7.66, 8.32, 51.5], [3.88, 4.45, 51.5], [7.84, 2.17, 51.56], [5.91, 2.14, 49.73], [2.14, 2.14, 49.73], [4.03, 5.12, 47.93], [7.8, 7.64, 47.93], [4.03, 8.32, 47.93], [7.8, 4.44, 47.93], [4.03, 2.14, 47.93], [2.14, 2.14, 46.13], [5.91, 2.14, 46.13], [7.8, 5.12, 44.34], [4.03, 7.64, 44.34], [7.81, 8.32, 44.34], [4.02, 4.44, 44.34], [7.8, 2.14, 44.34], [5.91, 2.14, 42.54], [2.14, 2.14, 42.54], [4.03, 5.12, 40.74], [7.8, 7.64, 40.74], [4.03, 8.32, 40.74], [7.8, 4.44, 40.74], [4.03, 2.14, 40.74], [2.14, 2.14, 38.94], [5.91, 2.14, 38.94], [7.91, 5.15, 37.17], [3.98, 7.67, 37.12], [7.93, 8.37, 37.13], [3.89, 4.45, 37.27], [7.8, 2.16, 37.11], [5.83, 2.42, 35.44], [2.11, 1.92, 35.24], [3.33, 4.89, 33.7], [8.45, 7.79, 33.5], [4.13, 8.28, 33.69], [7.67, 4.58, 33.7], [4.04, 2.11, 33.42], [6.16, 2.17, 31.92]], "relaxed_positions_A": [[6.05, 6.06, 7.35], [8.33, 6.59, 7.87], [4.75, 2.35, 7.9], [2.8, 3.25, 8.78], [10.52, 7.62, 8.72], [7.53, 7.95, 8.84], [5.62, 7.91, 8.93], [5.73, 4.35, 9.2], [3.85, 4.56, 9.54], [8.41, 4.58, 9.44], [4.91, 0.68, 9.76], [2.27, 1.47, 10.42], [3.06, 5.91, 10.61], [5.48, 6.46, 11.1], [5.91, 2.54, 11.32], [8.33, 3.13, 11.83], [8.92, 7.5, 11.92], [6.45, 8.34, 12.62], [2.98, 4.34, 12.82], [7.55, 4.46, 12.92], [5.65, 4.59, 13.03], [5.68, 0.93, 13.5], [3.77, 1.06, 13.61], [0.8, 1.18, 13.72], [8.65, 5.66, 13.92], [6.2, 6.51, 14.61], [2.97, 2.4, 14.72], [5.4, 2.99, 15.21], [9.7, 7.57, 15.49], [4.58, 8.16, 15.98], [8.9, 4.05, 16.08], [6.45, 4.9, 16.78], [2.98, 0.9, 16.98], [7.55, 1.02, 17.08], [5.65, 1.15, 17.19], [9.45, 5.97, 17.67], [7.55, 6.1, 17.78], [4.57, 6.22, 17.88], [1.1, 2.22, 18.08], [6.2, 3.07, 18.78], [6.74, 7.44, 18.88], [9.18, 8.03, 19.37], [2.15, 4.13, 19.66], [4.58, 4.72, 20.14], [1.35, 0.61, 20.25], [6.45, 1.46, 20.95], [6.75, 5.94, 21.15], [3.77, 6.06, 21.25], [9.42, 6.19, 21.36], [1.9, 2.53, 21.83], [7.55, 2.66, 21.94], [4.57, 2.78, 22.04], [4.87, 7.26, 22.24], [9.97, 8.11, 22.94], [6.74, 4.0, 23.05], [9.18, 4.59, 23.53], [2.15, 0.69, 23.82], [4.58, 1.28, 24.31], [5.12, 5.65, 24.41], [10.22, 6.5, 25.11], [6.75, 2.5, 25.31], [3.77, 2.62, 25.41], [1.87, 2.75, 25.52], [5.68, 7.57, 26.0], [3.77, 7.7, 26.11], [8.35, 7.82, 26.21], [4.87, 3.82, 26.4], [2.44, 4.68, 27.11], [6.74, 0.55, 27.2], [1.6, 1.14, 27.72], [5.95, 5.74, 27.94], [8.38, 6.35, 28.49], [5.15, 2.16, 28.46], [2.67, 2.99, 29.28], [10.54, 7.56, 29.67], [7.54, 7.69, 29.55], [5.66, 7.82, 29.67], [5.79, 4.06, 30.01], [3.89, 4.17, 30.15], [8.46, 4.61, 30.39], [4.79, 0.38, 30.62], [2.58, 1.38, 31.31], [3.18, 5.5, 31.21], [5.51, 6.25, 31.64], [6.29, 2.17, 56.67], [4.02, 5.06, 54.88], [7.8, 7.72, 54.88], [3.74, 8.27, 54.87], [7.52, 4.54, 54.87], [4.31, 2.2, 55.25], [1.91, 2.16, 53.7], [5.7, 2.16, 53.11], [7.92, 5.08, 51.49], [4.15, 7.7, 51.49], [7.64, 8.33, 51.52], [3.86, 4.46, 51.51], [7.82, 2.18, 51.58], [5.89, 2.15, 49.75], [2.12, 2.15, 49.75], [4.0, 5.14, 47.95], [7.78, 7.65, 47.95], [4.01, 8.34, 47.95], [7.78, 4.45, 47.95], [4.01, 2.15, 47.95], [2.12, 2.15, 46.15], [5.89, 2.15, 46.15], [7.78, 5.14, 44.35], [4.01, 7.65, 44.35], [7.79, 8.34, 44.35], [4.0, 4.45, 44.35], [7.78, 2.15, 44.35], [5.89, 2.15, 42.55], [2.12, 2.15, 42.55], [4.0, 5.14, 40.76], [7.78, 7.65, 40.76], [4.01, 8.34, 40.76], [7.78, 4.45, 40.76], [4.01, 2.15, 40.76], [2.12, 2.15, 38.96], [5.89, 2.15, 38.96], [7.89, 5.14, 37.23], [4.02, 7.7, 37.13], [7.89, 8.39, 37.12], [3.85, 4.48, 37.27], [7.76, 2.21, 37.11], [5.79, 2.48, 35.47], [2.05, 1.97, 35.23], [3.31, 4.9, 33.72], [8.38, 7.85, 33.64], [4.11, 8.28, 33.68], [7.63, 4.63, 33.69], [4.0, 2.13, 33.42], [6.13, 2.19, 31.96]], "largest_force_eV_per_A": 0.035}, "notes_on_the_results": {"warnings": ["Sr₃GaN₃'s bare levels, and so the dipole, are those of its partly filled plane, and may be far from a real surface's. So may the line-up, where the crystals hardly bond.", "Ba₄As₂O's bare levels, and so the dipole, are those of its partly filled plane, and may be far from a real surface's. So may the line-up, where the crystals hardly bond."]}, "run_times": ["structure search with the learned potential PET-MAD and D3 (133 atoms): 215 s on 16 vCPUs (AMD EPYC).", "r²SCAN+rVV10 potentials and edges of a bulk crystal in our DFT code, 2 runs (7 to 14 atoms): 6 to 10 s each on 16 vCPUs (AMD EPYC).", "HSE06 band edges of a bulk crystal in our DFT code, 2 runs (7 to 14 atoms): 10 to 19 s each on 16 vCPUs (AMD EPYC).", "r²SCAN+rVV10 relaxation of a slab in our DFT code, 3 runs (49 to 133 atoms): 52 to 432 s each on 16 vCPUs (AMD EPYC, Intel Xeon).", "r²SCAN+rVV10 single point of a slab in our DFT code, 3 runs (49 to 133 atoms): 64 to 730 s each on 16 vCPUs (AMD EPYC, Intel Xeon)."]}